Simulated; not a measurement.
{"subject": "Diffusion of Ta along the Σ3 (112)[1-10] symmetric tilt boundary of Mo (bcc)", "series": ["Solutes and the host's own atoms diffusing along the Σ3 (112)[1-10] symmetric tilt boundary of Mo (bcc), in which the moving element changes", "Diffusion of Ta along grain boundaries of Mo (bcc), in which the boundary changes", "Diffusion of Ta along the Σ3 (112)[1-10] symmetric tilt boundary of metals, in which the host changes"], "method": "Plane-wave PAW r²SCAN, at a cutoff of 450 eV, with no spin–orbit coupling, zero-point energy, tunnelling or entropy. The periodic cell has 120 sites and one defect, 8.9 Å from its images. Its size is fixed, as are the atoms at its second boundary, 12.9 Å away. The perfect crystal's cell has 128 sites, and meshes that are about as dense. A learned potential proposed the defect's forms and the hops between them, some of several atoms at once, within about 4.5 Å of the boundary. An optimiser of ours then relaxed on r²SCAN's forces the forms that might be lowest, and the forms and saddles of the lowest routes, aiming at 0.03 eV/Å, on 6 k-points and with a Gaussian smearing of 0.25 eV. Those runs had no spin. It passed by those of the host's hops that the potential, corrected by the case's DFT results, put about 0.3 eV or more under their route's top. Hops in which atoms pass from site to site in a ring round the cell were left out. Each relaxed hop was traced from end to end, in steps that move no atom by more than about 1 Å, so a short one may have no points but its ends and its top. No frequencies were calculated. Each energy is a single point on 30 k-points, with a search for lower electronic states, extrapolated from a smearing of 0.15 eV. There the program solves a few k-points and interpolates to the rest, and the search's trials take a coarser mesh. The other methods are such single points on r²SCAN's deciding structures, on 30 k-points, scaled to their own volume of Mo: PBEsol (300 eV, lengths × 0.9932) and RPBE (300 eV, lengths × 1.008). Lengths, charges and moments are r²SCAN's. A route is a chain of hops that carries Ta on without end, at least partly along the named direction, and its migration barrier is its highest point over that defect's lowest form. A guest and its vacancy or extra atom travel together, within about half the cell's width, so routes on which they part are left out. Each activation energy counts from the lowest state in its own cell, so where the boundary binds the mover it can have a higher one than the crystal and still carry more. An activation energy adds the cost of forming that defect from the lowest state of Ta in the same cell, with the host's atoms taken from or given to the perfect crystal.", "known_errors": "In random cases without a gap, a second search, twice as hard and on another potential, changed the easiest direction's value by 0.03 eV on average (2% of the mean value), and by over 0.1 eV in 4 of 32, and the other direction's by 0.02 eV on average (1% of the mean value), and by over 0.1 eV in 3 of 32. In tests, mostly of metals' grain boundaries, a new search in a cell of about twice the area changed the easiest direction's value by 0.15 eV on average (8% of the mean value), and by over 0.1 eV in 7 of 12, and the other direction's by 0.13 eV on average (6% of the mean value), and by over 0.1 eV in 3 of 11. One ordered boundary or interface at 0 K isn't a real one, which is more disordered and has many routes.", "lab_check": "This sort missed its lab check, of activation energies in metals. Differences between guests in one metal were off by 0.41 eV, or 148% of their measured size. Differences between metals' self-diffusion were off by 0.50 eV, or 54% of their measured size. Most guests' measurements are of the triple product, which includes segregation, and were compared with the route's top over the guest in the perfect crystal. The median of three of our higher-energy boundaries stood for a polycrystal. Each was taken in its easiest direction, though a real polycrystal needs the harder ones too.", "clean_boundary": {"method": "r²SCAN", "crystal": "bcc", "sigma": 3, "disorientation_deg": 60.0, "energy_J_m2": 0.627, "excess_volume_A": 0.07, "work_of_separation_J_m2": 5.64, "roomiest_hole_radius_A": 1.95, "roomiest_hole_radius_in_the_bulk_A": 1.76, "repeat_in_coincidence_cells": 1, "found_by": "A search of 3,682 trials on interatomic potentials, ranked by the learned PET-MAD, varied the grains' slide, the boundary's number of atoms and its repeat, at the crystal's composition. r²SCAN relaxed the lowest candidates, and this is the lowest of those that ended soundly, or the simplest that ties with it."}, "in_the_perfect_crystal": [{"defect": "Ta on a site", "searched": {"PET-MAD": {"starts": 5, "forms": 1}, "r²SCAN": {"forms": 1}}, "forms": [{"form": "A", "Ta": {"neighbours_A": {"Mo": [2.75, 2.75, 2.75, 2.75, 2.75, 2.75, 2.75, 2.75, 3.15, 3.15, 3.15, 3.15, 3.15, 3.16]}, "next_atom_beyond_those_A": 4.46, "Voronoi_volume_A3": 15.9, "from_the_nearest_Mo_site_A": 0.0, "Bader_charge_e": 0.61}, "over_the_lowest_form_eV": {"r²SCAN": 0.0}}], "lowest_form_over_the_lowest_state_of_Ta_here_eV": {"r²SCAN": 0.0, "PBEsol": 0.0, "RPBE": 0.0}}, {"defect": "Ta in place of Mo, with one Mo vacancy", "searched": {"PET-MAD": {"starts": 25, "forms": 6, "paths": 16}, "r²SCAN": {"forms": 5, "paths": 3, "further_tops_looked_at": 1}}, "forms": [{"form": "A", "Ta": {"neighbours_A": {"Mo": [2.75, 2.75, 2.75, 2.75, 2.75, 2.75, 2.76, 2.77, 3.15, 3.15, 3.15, 3.15, 3.16, 3.16]}, "next_atom_beyond_those_A": 4.46, "Voronoi_volume_A3": 16.0, "from_the_nearest_Mo_site_A": 0.0, "Bader_charge_e": 0.61}, "emptiest_Mo_site_before_it_was_emptied": {"neighbours_A": {"Mo": [2.73, 2.73, 2.73, 2.73, 2.73, 2.73, 2.73, 2.73, 3.15, 3.15, 3.15, 3.15, 3.15, 3.15]}, "next_atom_beyond_those_A": 4.46, "Voronoi_volume_A3": 15.6}, "nearest_atom_to_that_site_now_A": 2.7, "Ta_to_that_A": 5.22, "over_the_lowest_form_eV": {"r²SCAN": 0.0}}, {"form": "B", "Ta": {"neighbours_A": {"Mo": [2.75, 2.75, 2.75, 2.75, 2.75, 2.75, 2.76, 2.76, 3.15, 3.15, 3.15, 3.15, 3.16, 3.16]}, "next_atom_beyond_those_A": 4.45, "Voronoi_volume_A3": 15.9, "from_the_nearest_Mo_site_A": 0.01, "Bader_charge_e": 0.62}, "emptiest_Mo_site_before_it_was_emptied": {"neighbours_A": {"Mo": [2.73, 2.73, 2.73, 2.73, 2.73, 2.73, 2.73, 2.73, 3.15, 3.15, 3.15, 3.15, 3.15, 3.15]}, "next_atom_beyond_those_A": 4.46, "Voronoi_volume_A3": 15.6}, "nearest_atom_to_that_site_now_A": 2.7, "Ta_to_that_A": 4.44, "over_the_lowest_form_eV": {"r²SCAN": 0.01}}, {"form": "C", "Ta": {"neighbours_A": {"Mo": [2.75, 2.75, 2.75, 2.75, 2.75, 2.75, 2.76, 2.76, 3.15, 3.15, 3.15, 3.16, 3.16, 3.16]}, "next_atom_beyond_those_A": 4.45, "Voronoi_volume_A3": 16.0, "from_the_nearest_Mo_site_A": 0.01, "Bader_charge_e": 0.61}, "emptiest_Mo_site_before_it_was_emptied": {"neighbours_A": {"Mo": [2.73, 2.73, 2.73, 2.73, 2.73, 2.73, 2.73, 2.73, 3.15, 3.15, 3.15, 3.15, 3.15, 3.15]}, "next_atom_beyond_those_A": 4.46, "Voronoi_volume_A3": 15.6}, "nearest_atom_to_that_site_now_A": 2.68, "Ta_to_that_A": 5.45, "over_the_lowest_form_eV": {"r²SCAN": 0.05}}, {"form": "D", "Ta": {"neighbours_A": {"Mo": [2.73, 2.73, 2.73, 2.76, 2.77, 2.77, 2.82, 3.1, 3.1, 3.1, 3.19, 3.19, 3.19]}, "next_atom_beyond_those_A": 4.37, "Voronoi_volume_A3": 17.7, "from_the_nearest_Mo_site_A": 0.08, "Bader_charge_e": 0.65}, "emptiest_Mo_site_before_it_was_emptied": {"neighbours_A": {"Mo": [2.73, 2.73, 2.73, 2.73, 2.73, 2.73, 2.73, 2.73, 3.15, 3.15, 3.15, 3.15, 3.15, 3.15]}, "next_atom_beyond_those_A": 4.46, "Voronoi_volume_A3": 15.6}, "nearest_atom_to_that_site_now_A": 2.65, "Ta_to_that_A": 2.65, "over_the_lowest_form_eV": {"r²SCAN": 0.06}}], "lowest_form_over_the_lowest_state_of_Ta_here_eV": {"r²SCAN": 3.06, "PBEsol": 2.98, "RPBE": 2.76}, "main_hops": [{"hop": 1, "between_forms": ["D", "D"], "atoms_that_move_A": [["Ta", 2.56]], "Ta_at_the_top": {"neighbours_A": {"Mo": [2.7, 2.7, 2.7, 2.7, 2.7, 2.7]}, "next_atom_beyond_those_A": 3.39, "Voronoi_volume_A3": 19.8, "Bader_charge_e": 0.66}, "top_over_its_two_ends_eV": {"r²SCAN": [1.34, 1.34]}, "top_over_the_lowest_form_eV": {"r²SCAN": 1.4}}, {"hop": 2, "between_forms": ["B", "D"], "atoms_that_move_A": [["Mo", 2.68]], "Mo_at_the_top": {"neighbours_A": {"Mo": [2.65, 2.66, 2.66, 2.7, 2.71, 2.71]}, "next_atom_beyond_those_A": 3.19, "Voronoi_volume_A3": 19.3, "Bader_charge_e": 0.11}, "top_over_its_two_ends_eV": {"r²SCAN": [1.41, 1.37]}, "top_over_the_lowest_form_eV": {"r²SCAN": 1.42}}], "lowest_route_in_any_direction": {"hops_in_a_repeat": 7, "repeat_A": 2.74, "highest_hop": 2, "migration_barrier_eV": {"r²SCAN": 1.42, "PBEsol": 1.32, "RPBE": 1.26}}}, {"defect": "Ta as an interstitial, or on a site beside an interstitial Mo atom", "not_calculated": "The learned potential put this defect's forms, and any routes that it found, over 1 eV above another's."}], "at_the_boundary": [{"defect": "Ta on a site", "searched": {"PET-MAD": {"starts": 20, "forms": 4}, "r²SCAN": {"forms": 4}}, "forms": [{"form": "A", "Ta": {"height_A": 0.0, "neighbours_A": {"Mo": [2.76, 2.77, 2.78, 2.78, 2.79, 2.79, 2.8, 2.8, 3.17, 3.17, 3.17, 3.17, 3.19, 3.2]}, "next_atom_beyond_those_A": 4.46, "Voronoi_volume_A3": 16.6, "from_the_nearest_Mo_site_A": 0.02, "Bader_charge_e": 0.61}, "over_the_lowest_form_eV": {"r²SCAN": 0.0}}, {"form": "B", "Ta": {"height_A": 3.89, "neighbours_A": {"Mo": [2.72, 2.75, 2.75, 2.75, 2.75, 2.75, 2.76, 2.76, 3.13, 3.14, 3.15, 3.15, 3.15, 3.15]}, "next_atom_beyond_those_A": 4.44, "Voronoi_volume_A3": 15.9, "from_the_nearest_Mo_site_A": 0.01, "Bader_charge_e": 0.63}, "over_the_lowest_form_eV": {"r²SCAN": 0.04}}, {"form": "C", "Ta": {"height_A": 2.61, "neighbours_A": {"Mo": [2.74, 2.74, 2.74, 2.75, 2.75, 2.76, 2.76, 2.79, 3.14, 3.15, 3.15, 3.15, 3.16, 3.18]}, "next_atom_beyond_those_A": 4.44, "Voronoi_volume_A3": 16.0, "from_the_nearest_Mo_site_A": 0.02, "Bader_charge_e": 0.61}, "over_the_lowest_form_eV": {"r²SCAN": 0.06}}], "lowest_form_over_the_lowest_state_of_Ta_here_eV": {"r²SCAN": 0.0, "PBEsol": 0.0, "RPBE": 0.0}}, {"defect": "Ta in place of Mo, with one Mo vacancy", "searched": {"PET-MAD": {"starts": 111, "forms": 93, "paths": 236}, "r²SCAN": {"forms": 23, "paths": 11, "further_tops_looked_at": 9}}, "forms": [{"form": "A", "Ta": {"height_A": 1.15, "neighbours_A": {"Mo": [2.75, 2.75, 2.75, 2.78, 2.79, 2.79, 2.88, 3.09, 3.1, 3.22, 3.22, 3.23]}, "next_atom_beyond_those_A": 3.64, "Voronoi_volume_A3": 18.6, "from_the_nearest_Mo_site_A": 0.21, "Bader_charge_e": 0.62}, "emptiest_Mo_site_before_it_was_emptied": {"height_A": 1.36, "neighbours_A": {"Mo": [2.69, 2.71, 2.71, 2.72, 2.73, 2.73, 2.77, 2.77, 3.13, 3.14, 3.14, 3.17, 3.17]}, "next_atom_beyond_those_A": 3.85, "Voronoi_volume_A3": 15.9}, "nearest_atom_to_that_site_now_A": 2.51, "Ta_to_that_A": 2.51, "over_the_lowest_form_eV": {"r²SCAN": 0.0}}, {"form": "B", "Ta": {"height_A": 3.85, "neighbours_A": {"Mo": [2.74, 2.74, 2.74, 2.75, 2.76, 2.76, 2.78, 2.82, 3.11, 3.13, 3.13, 3.16, 3.16, 3.17]}, "next_atom_beyond_those_A": 4.44, "Voronoi_volume_A3": 16.0, "from_the_nearest_Mo_site_A": 0.05, "Bader_charge_e": 0.62}, "emptiest_Mo_site_before_it_was_emptied": {"height_A": 1.36, "neighbours_A": {"Mo": [2.69, 2.71, 2.71, 2.72, 2.73, 2.73, 2.77, 2.77, 3.13, 3.14, 3.14, 3.17, 3.17]}, "next_atom_beyond_those_A": 3.85, "Voronoi_volume_A3": 15.9}, "nearest_atom_to_that_site_now_A": 2.54, "Ta_to_that_A": 5.29, "over_the_lowest_form_eV": {"r²SCAN": 0.06}}, {"form": "C", "Ta": {"height_A": 3.88, "neighbours_A": {"Mo": [2.72, 2.74, 2.75, 2.75, 2.75, 2.76, 2.76, 2.76, 3.11, 3.13, 3.13, 3.14, 3.16, 3.16]}, "next_atom_beyond_those_A": 4.45, "Voronoi_volume_A3": 15.9, "from_the_nearest_Mo_site_A": 0.01, "Bader_charge_e": 0.64}, "emptiest_Mo_site_before_it_was_emptied": {"height_A": 1.36, "neighbours_A": {"Mo": [2.69, 2.71, 2.71, 2.72, 2.73, 2.73, 2.77, 2.77, 3.13, 3.14, 3.14, 3.17, 3.17]}, "next_atom_beyond_those_A": 3.85, "Voronoi_volume_A3": 15.9}, "nearest_atom_to_that_site_now_A": 2.57, "Ta_to_that_A": 4.42, "over_the_lowest_form_eV": {"r²SCAN": 0.09}}, {"form": "D", "Ta": {"height_A": 1.33, "neighbours_A": {"Mo": [2.69, 2.69, 2.7, 2.81, 2.87, 2.87, 2.93, 3.02, 3.03, 3.03, 3.27, 3.28]}, "next_atom_beyond_those_A": 3.52, "Voronoi_volume_A3": 18.2, "from_the_nearest_Mo_site_A": 0.26, "Bader_charge_e": 0.61}, "emptiest_Mo_site_before_it_was_emptied": {"height_A": 1.36, "neighbours_A": {"Mo": [2.69, 2.71, 2.71, 2.72, 2.73, 2.73, 2.77, 2.77, 3.13, 3.14, 3.14, 3.17, 3.17]}, "next_atom_beyond_those_A": 3.85, "Voronoi_volume_A3": 15.9}, "nearest_atom_to_that_site_now_A": 2.47, "Ta_to_that_A": 2.47, "over_the_lowest_form_eV": {"r²SCAN": 0.1}}, {"form": "E", "Ta": {"height_A": 2.55, "neighbours_A": {"Mo": [2.73, 2.73, 2.74, 2.75, 2.76, 2.77, 2.84, 3.09, 3.1, 3.12, 3.18, 3.2, 3.2]}, "next_atom_beyond_those_A": 4.31, "Voronoi_volume_A3": 17.7, "from_the_nearest_Mo_site_A": 0.1, "Bader_charge_e": 0.64}, "emptiest_Mo_site_before_it_was_emptied": {"height_A": 1.36, "neighbours_A": {"Mo": [2.69, 2.71, 2.71, 2.72, 2.73, 2.73, 2.77, 2.77, 3.13, 3.14, 3.14, 3.17, 3.17]}, "next_atom_beyond_those_A": 3.85, "Voronoi_volume_A3": 15.9}, "nearest_atom_to_that_site_now_A": 2.57, "Ta_to_that_A": 2.61, "over_the_lowest_form_eV": {"r²SCAN": 0.12}}, {"form": "F", "Ta": {"height_A": 1.35, "neighbours_A": {"Mo": [2.72, 2.73, 2.73, 2.74, 2.79, 2.79, 2.8, 2.8, 3.11, 3.15, 3.15, 3.16, 3.16]}, "next_atom_beyond_those_A": 3.8, "Voronoi_volume_A3": 16.3, "from_the_nearest_Mo_site_A": 0.02, "Bader_charge_e": 0.59}, "emptiest_Mo_site_before_it_was_emptied": {"height_A": 1.36, "neighbours_A": {"Mo": [2.69, 2.71, 2.71, 2.72, 2.73, 2.73, 2.77, 2.77, 3.13, 3.14, 3.14, 3.17, 3.17]}, "next_atom_beyond_those_A": 3.85, "Voronoi_volume_A3": 15.9}, "nearest_atom_to_that_site_now_A": 2.58, "Ta_to_that_A": 4.45, "over_the_lowest_form_eV": {"r²SCAN": 0.14}}, {"form": "G", "Ta": {"height_A": 1.33, "neighbours_A": {"Mo": [2.7, 2.71, 2.76, 2.76, 2.78, 2.78, 2.83, 3.1, 3.1, 3.17, 3.19, 3.2]}, "next_atom_beyond_those_A": 3.69, "Voronoi_volume_A3": 18.1, "from_the_nearest_Mo_site_A": 0.07, "Bader_charge_e": 0.65}, "emptiest_Mo_site_before_it_was_emptied": {"height_A": 1.36, "neighbours_A": {"Mo": [2.69, 2.71, 2.71, 2.72, 2.73, 2.73, 2.77, 2.77, 3.13, 3.14, 3.14, 3.17, 3.17]}, "next_atom_beyond_those_A": 3.85, "Voronoi_volume_A3": 15.9}, "nearest_atom_to_that_site_now_A": 2.57, "Ta_to_that_A": 2.66, "over_the_lowest_form_eV": {"r²SCAN": 0.15}}, {"form": "H", "Ta": {"height_A": 1.31, "neighbours_A": {"Mo": [2.71, 2.74, 2.74, 2.74, 2.76, 2.78, 2.81, 2.82, 3.13, 3.14, 3.14, 3.16, 3.17]}, "next_atom_beyond_those_A": 3.71, "Voronoi_volume_A3": 16.3, "from_the_nearest_Mo_site_A": 0.08, "Bader_charge_e": 0.55}, "emptiest_Mo_site_before_it_was_emptied": {"height_A": 1.36, "neighbours_A": {"Mo": [2.69, 2.71, 2.71, 2.72, 2.73, 2.73, 2.77, 2.77, 3.13, 3.14, 3.14, 3.17, 3.17]}, "next_atom_beyond_those_A": 3.85, "Voronoi_volume_A3": 15.9}, "nearest_atom_to_that_site_now_A": 2.56, "Ta_to_that_A": 3.86, "over_the_lowest_form_eV": {"r²SCAN": 0.2}}, {"form": "I", "Ta": {"height_A": 1.37, "neighbours_A": {"Mo": [2.72, 2.74, 2.74, 2.76, 2.81, 2.81, 2.92, 3.02, 3.05, 3.13, 3.14, 3.24]}, "next_atom_beyond_those_A": 3.68, "Voronoi_volume_A3": 18.2, "from_the_nearest_Mo_site_A": 0.17, "Bader_charge_e": 0.63}, "emptiest_Mo_site_before_it_was_emptied": {"height_A": 2.61, "neighbours_A": {"Mo": [2.71, 2.71, 2.72, 2.73, 2.73, 2.73, 2.73, 2.76, 3.14, 3.14, 3.14, 3.14, 3.15, 3.19]}, "next_atom_beyond_those_A": 4.44, "Voronoi_volume_A3": 15.6}, "nearest_atom_to_that_site_now_A": 2.59, "Ta_to_that_A": 2.59, "over_the_lowest_form_eV": {"r²SCAN": 0.58}}, {"form": "J", "Ta": {"height_A": 1.41, "neighbours_A": {"Mo": [2.71, 2.73, 2.76, 2.77, 2.82, 2.85, 2.98, 3.01, 3.02, 3.13, 3.17, 3.26, 3.39]}, "next_atom_beyond_those_A": 3.71, "Voronoi_volume_A3": 17.7, "from_the_nearest_Mo_site_A": 0.21, "Bader_charge_e": 0.66}, "emptiest_Mo_site_before_it_was_emptied": {"height_A": 2.61, "neighbours_A": {"Mo": [2.71, 2.71, 2.72, 2.73, 2.73, 2.73, 2.73, 2.76, 3.14, 3.14, 3.14, 3.14, 3.15, 3.19]}, "next_atom_beyond_those_A": 4.44, "Voronoi_volume_A3": 15.6}, "nearest_atom_to_that_site_now_A": 1.53, "Ta_to_that_A": 2.54, "host_atoms_well_off_their_sites": 1, "over_the_lowest_form_eV": {"r²SCAN": 1.38}}], "lowest_form_over_the_lowest_state_of_Ta_here_eV": {"r²SCAN": 2.68, "PBEsol": 2.62, "RPBE": 2.42}, "main_hops": [{"hop": 1, "between_forms": ["G", "D"], "atoms_that_move_A": [["Ta", 2.4]], "Ta_at_the_top": {"height_A": 1.28, "neighbours_A": {"Mo": [2.68, 2.69, 2.69, 2.8, 2.8, 2.84, 3.04, 3.17, 3.17]}, "next_atom_beyond_those_A": 3.63, "Voronoi_volume_A3": 19.6, "Bader_charge_e": 0.62}, "top_over_its_two_ends_eV": {"r²SCAN": [0.83, 0.88]}, "top_over_the_lowest_form_eV": {"r²SCAN": 0.98}}, {"hop": 2, "between_forms": ["one that isn't listed", "D"], "atoms_that_move_A": [["Mo", 2.42]], "Mo_at_the_top": {"height_A": 0.32, "neighbours_A": {"Mo": [2.61, 2.61, 2.77, 2.77, 2.8, 3.0, 3.23, 3.23], "Ta": [3.03]}, "next_atom_beyond_those_A": 3.39, "Voronoi_volume_A3": 19.8, "Bader_charge_e": 0.1}, "top_over_the_lowest_form_eV": {"r²SCAN": 1.32}}, {"hop": 3, "between_forms": ["E", "I"], "atoms_that_move_A": [["Ta", 2.49]], "Ta_at_the_top": {"height_A": 1.91, "neighbours_A": {"Mo": [2.69, 2.7, 2.71, 2.71, 2.71, 2.73]}, "next_atom_beyond_those_A": 3.3, "Voronoi_volume_A3": 19.7, "Bader_charge_e": 0.63}, "top_over_its_two_ends_eV": {"r²SCAN": [1.23, 0.77]}, "top_over_the_lowest_form_eV": {"r²SCAN": 1.35}}, {"hop": 4, "between_forms": ["H", "G"], "atoms_that_move_A": [["Mo", 2.42]], "Mo_at_the_top": {"height_A": 0.26, "neighbours_A": {"Mo": [2.59, 2.59, 2.8, 2.8, 2.99, 3.06, 3.27, 3.28, 3.31], "Ta": [2.87]}, "next_atom_beyond_those_A": 3.64, "Voronoi_volume_A3": 19.9, "Bader_charge_e": 0.11}, "top_over_its_two_ends_eV": {"r²SCAN": [1.16, 1.21]}, "top_over_the_lowest_form_eV": {"r²SCAN": 1.36}}, {"hop": 5, "between_forms": ["A", "one that isn't listed"], "atoms_that_move_A": [["Mo", 2.6]], "Mo_at_the_top": {"height_A": 1.76, "neighbours_A": {"Mo": [2.62, 2.65, 2.73, 2.73, 2.74, 2.75, 3.13, 3.16], "Ta": [3.08]}, "next_atom_beyond_those_A": 3.65, "Voronoi_volume_A3": 19.1, "Bader_charge_e": 0.06}, "top_over_the_lowest_form_eV": {"r²SCAN": 1.4}}, {"hop": 6, "between_forms": ["one that isn't listed", "one that isn't listed"], "atoms_that_move_A": [["Mo", 2.64]], "Mo_at_the_top": {"height_A": 1.78, "neighbours_A": {"Mo": [2.65, 2.66, 2.69, 2.7, 2.73, 2.73]}, "next_atom_beyond_those_A": 3.13, "Voronoi_volume_A3": 19.1, "Bader_charge_e": 0.09}, "top_over_the_lowest_form_eV": {"r²SCAN": 1.43}}, {"hop": 7, "between_forms": ["one that isn't listed", "one that isn't listed"], "atoms_that_move_A": [["Mo", 2.63]], "Mo_at_the_top": {"height_A": 1.76, "neighbours_A": {"Mo": [2.64, 2.67, 2.69, 2.7, 2.73, 2.75]}, "next_atom_beyond_those_A": 3.12, "Voronoi_volume_A3": 19.1, "Bader_charge_e": 0.09}, "top_over_the_lowest_form_eV": {"r²SCAN": 1.45}}, {"hop": 8, "between_forms": ["F", "J"], "atoms_that_move_A": [["Mo", 1.5]], "Mo_at_the_top": {"height_A": 2.09, "neighbours_A": {"Mo": [2.63, 2.66, 2.69, 2.7, 2.71, 2.73]}, "next_atom_beyond_those_A": 3.13, "Voronoi_volume_A3": 19.1, "Bader_charge_e": 0.08}, "top_over_its_two_ends_eV": {"r²SCAN": [1.32, 0.08]}, "top_over_the_lowest_form_eV": {"r²SCAN": 1.46}}], "lowest_route_along_[1-10]": {"hops_in_a_repeat": 16, "repeat_A": {"[1-10]": 4.46, "[11-1]": 0.0}, "highest_hop": 8, "migration_barrier_eV": {"r²SCAN": 1.46, "PBEsol": 1.39, "RPBE": 1.32}}, "lowest_route_along_[11-1]": {"hops_in_a_repeat": 5, "repeat_A": {"[1-10]": 0.0, "[11-1]": 2.73}, "highest_hop": 4, "migration_barrier_eV": {"r²SCAN": 1.36, "PBEsol": 1.25, "RPBE": 1.2}}}, {"defect": "Ta as an interstitial, or on a site beside an interstitial Mo atom", "not_calculated": "The learned potential put this defect's forms, and any routes that it found, over 1 eV above another's."}], "result": {"in the perfect crystal": {"carried_in_r²SCAN_by": "Ta in place of Mo, with one Mo vacancy", "activation_energy_eV": {"r²SCAN": 4.49, "PBEsol": 4.29, "RPBE": 4.02}}, "along [1-10]": {"carried_in_r²SCAN_by": "Ta in place of Mo, with one Mo vacancy", "activation_energy_eV": {"r²SCAN": 4.14, "PBEsol": 4.01, "RPBE": 3.74}}, "along [11-1]": {"carried_in_r²SCAN_by": "Ta in place of Mo, with one Mo vacancy", "activation_energy_eV": {"r²SCAN": 4.04, "PBEsol": 3.87, "RPBE": 3.62}}, "segregation_energy_eV_negative_if_bound": {"r²SCAN": 0.03, "PBEsol": 0.04, "RPBE": 0.03}, "easiest_top_over_the_lowest_state_in_the_perfect_crystal_eV": {"r²SCAN": 4.08, "PBEsol": 3.92, "RPBE": 3.66}, "easiest_direction_less_the_perfect_crystal_eV": {"r²SCAN": -0.44, "PBEsol": -0.42, "RPBE": -0.4}, "agreement": "The methods agree on the sign. In r²SCAN, PBEsol and RPBE the activation energy is lower along the boundary. They span 0.04 eV, or 9% of the largest.", "with_the_segregation_energy_counted": {"about": "That difference plus the segregation energy is the change in the activation energy of the flux of Ta, while it's dilute and in equilibrium with the perfect crystal. A strongly bound one soon fills its sites, and then gains less.", "easiest_direction_less_the_perfect_crystal_eV": {"r²SCAN": -0.41, "PBEsol": -0.38, "RPBE": -0.36}, "agreement": "The methods agree on the sign. In r²SCAN, PBEsol and RPBE that flux has a lower activation energy along the boundary. They span 0.05 eV, or 12% of the largest."}, "log10_rates": {"about": "The common logarithm of (kT/h) exp(−E/kT), per second, with that activation energy as E. The prefactor is assumed, and entropies and correlation are left out, so it may be off by a few powers of ten.", "at_100_C": {"easiest direction": {"r²SCAN": -41.7, "PBEsol": -39.4, "RPBE": -36.0, "spread": 5.7}, "perfect crystal": {"r²SCAN": -47.8, "PBEsol": -45.1, "RPBE": -41.4, "spread": 6.4}}, "at_400_C": {"easiest direction": {"r²SCAN": -17.1, "PBEsol": -15.8, "RPBE": -14.0, "spread": 3.1}, "perfect crystal": {"r²SCAN": -20.5, "PBEsol": -19.0, "RPBE": -17.0, "spread": 3.5}}}}, "structures": {"of": "Ta in place of Mo, with one Mo vacancy, at the boundary, relaxed in r²SCAN", "cell_A": [[8.9117, 0.0, 0.0], [4.4559, 8.186, 0.0], [0.0, 0.0, 25.8702]], "boundary_at_z_A": 12.94, "symbols": "Mo Mo Mo Mo Mo Mo Mo Mo Mo Mo Mo Mo Mo Mo Mo Mo Mo Mo Mo Mo Mo Mo Mo Mo Mo Mo Mo Mo Mo Mo Mo Mo Mo Mo Mo Mo Mo Mo Mo Mo Mo Mo Mo Mo Mo Mo Mo Mo Mo Mo Mo Mo Mo Mo Mo Mo Mo Mo Mo Mo Mo Mo Mo Mo Mo Mo Mo Mo Mo Mo Mo Mo Mo Mo Mo Mo Mo Mo Mo Mo Mo Mo Mo Mo Mo Mo Mo Mo Mo Mo Mo Mo Mo Mo Mo Mo Mo Mo Mo Mo Mo Mo Mo Mo Mo Mo Mo Mo Mo Mo Mo Mo Mo Mo Mo Mo Mo Mo Ta", "lowest_form_A": [[2.23, 0.47, 0.0], [0.0, 2.27, 1.36], [0.0, 2.27, 24.51], [6.68, 0.47, 0.0], [4.46, 2.27, 1.36], [4.46, 2.27, 24.51], [6.68, 3.2, 0.0], [4.46, 5.0, 1.36], [4.46, 5.0, 24.51], [6.68, 5.92, 0.0], [4.46, 7.73, 1.36], [4.46, 7.73, 24.51], [11.14, 3.2, 0.0], [8.91, 5.0, 1.36], [8.91, 5.0, 24.51], [11.14, 5.92, 0.0], [8.91, 7.73, 1.36], [8.91, 7.73, 24.51], [2.23, 1.37, 2.62], [-0.0, 0.45, 3.91], [2.22, 2.27, 5.19], [-0.0, 1.37, 6.48], [2.22, 0.46, 7.78], [-0.0, 2.27, 9.09], [2.22, 1.37, 10.34], [2.24, 2.26, 12.98], [2.21, 1.34, 15.52], [-0.0, 2.25, 16.79], [2.23, 0.46, 18.1], [-0.0, 1.37, 19.4], [2.22, 2.27, 20.68], [-0.0, 0.44, 21.96], [2.23, 1.37, 23.25], [6.68, 1.37, 2.62], [4.45, 0.45, 3.9], [6.68, 2.27, 5.19], [4.45, 1.37, 6.48], [6.68, 0.46, 7.78], [4.45, 2.28, 9.06], [6.68, 1.37, 10.34], [4.45, 0.47, 11.6], [6.65, 2.26, 12.97], [4.45, 0.44, 14.32], [6.69, 1.34, 15.52], [4.45, 2.28, 16.82], [6.68, 0.46, 18.1], [4.45, 1.36, 19.39], [6.68, 2.27, 20.68], [4.45, 0.45, 21.97], [6.68, 1.37, 23.25], [6.68, 4.1, 2.62], [4.46, 3.18, 3.9], [6.68, 5.01, 5.19], [4.45, 4.1, 6.48], [6.68, 3.19, 7.77], [4.45, 5.01, 9.05], [6.67, 4.09, 10.33], [4.45, 3.19, 11.58], [6.67, 4.99, 12.95], [4.45, 3.21, 14.29], [6.67, 4.08, 15.55], [4.45, 5.01, 16.82], [6.69, 3.19, 18.1], [4.45, 4.09, 19.39], [6.68, 5.0, 20.68], [4.45, 3.17, 21.96], [6.68, 4.1, 23.26], [6.68, 6.83, 2.62], [4.45, 5.9, 3.9], [6.68, 7.73, 5.19], [4.45, 6.83, 6.49], [6.68, 5.92, 7.77], [4.45, 7.74, 9.07], [6.66, 6.83, 10.35], [4.45, 5.91, 11.6], [6.73, 7.7, 12.95], [4.45, 5.97, 14.3], [6.65, 6.82, 15.54], [4.45, 7.74, 16.81], [6.68, 5.91, 18.11], [4.45, 6.83, 19.38], [6.68, 7.73, 20.68], [4.45, 5.9, 21.97], [6.68, 6.83, 23.26], [11.14, 4.1, 2.62], [8.91, 3.18, 3.91], [11.14, 5.0, 5.19], [8.91, 4.09, 6.48], [11.13, 3.19, 7.77], [8.91, 5.03, 9.05], [11.14, 4.09, 10.33], [8.9, 3.24, 11.6], [11.13, 4.99, 12.95], [8.9, 3.14, 14.29], [11.14, 4.08, 15.55], [8.91, 5.01, 16.82], [11.13, 3.19, 18.1], [8.91, 4.08, 19.38], [11.14, 5.0, 20.68], [8.91, 3.18, 21.97], [11.14, 4.1, 23.26], [11.14, 6.83, 2.62], [8.91, 5.9, 3.9], [11.14, 7.73, 5.19], [8.91, 6.83, 6.48], [11.14, 5.92, 7.77], [8.91, 7.75, 9.05], [11.15, 6.83, 10.36], [8.9, 5.93, 11.57], [11.07, 7.7, 12.95], [8.9, 5.87, 14.29], [11.16, 6.82, 15.54], [8.91, 7.72, 16.82], [11.14, 5.91, 18.11], [8.91, 6.82, 19.4], [11.14, 7.73, 20.68], [8.91, 5.9, 21.96], [11.14, 6.83, 23.26], [-0.01, 0.5, 11.79]], "top_of_the_easiest_route_A": [[2.23, 0.47, 0.0], [0.0, 2.27, 1.36], [0.0, 2.27, 24.51], [6.68, 0.47, 0.0], [4.46, 2.27, 1.36], [4.46, 2.27, 24.51], [6.68, 3.2, 0.0], [4.46, 5.0, 1.36], [4.46, 5.0, 24.51], [6.68, 5.92, 0.0], [4.46, 7.73, 1.36], [4.46, 7.73, 24.51], [11.14, 3.2, 0.0], [8.91, 5.0, 1.36], [8.91, 5.0, 24.51], [11.14, 5.92, 0.0], [8.91, 7.73, 1.36], [8.91, 7.73, 24.51], [2.23, 1.38, 2.62], [-0.0, 0.46, 3.91], [2.23, 2.3, 5.19], [-0.0, 1.39, 6.49], [2.22, 0.49, 7.77], [-0.0, 2.34, 9.06], [2.24, 1.4, 10.32], [2.24, 2.22, 12.96], [-0.01, 0.39, 14.33], [2.23, 1.31, 15.55], [-0.0, 2.26, 16.82], [2.22, 0.43, 18.1], [-0.0, 1.34, 19.38], [2.23, 2.26, 20.68], [-0.0, 0.44, 21.97], [2.23, 1.36, 23.26], [6.68, 1.38, 2.62], [4.45, 0.46, 3.91], [6.68, 2.3, 5.19], [4.45, 1.39, 6.49], [6.68, 0.49, 7.77], [4.45, 2.31, 9.05], [6.66, 1.4, 10.32], [4.45, 0.51, 11.57], [6.66, 2.22, 12.96], [4.45, 0.42, 14.3], [6.67, 1.32, 15.55], [4.45, 2.24, 16.82], [6.68, 0.43, 18.1], [4.45, 1.34, 19.39], [6.68, 2.26, 20.68], [4.45, 0.43, 21.97], [6.68, 1.36, 23.26], [6.68, 4.11, 2.62], [4.45, 3.19, 3.9], [6.68, 5.02, 5.19], [4.45, 4.13, 6.49], [6.68, 3.23, 7.77], [4.45, 5.04, 9.08], [6.63, 4.14, 10.36], [4.45, 3.23, 11.59], [6.73, 4.9, 12.95], [4.45, 3.2, 14.29], [6.65, 4.05, 15.54], [4.45, 4.97, 16.82], [6.68, 3.16, 18.1], [4.45, 4.08, 19.38], [6.68, 4.98, 20.68], [4.45, 3.16, 21.97], [6.68, 4.09, 23.25], [6.68, 6.84, 2.62], [4.45, 5.92, 3.91], [6.68, 7.75, 5.19], [4.45, 6.85, 6.49], [6.68, 5.95, 7.78], [4.45, 7.75, 9.07], [6.65, 6.84, 10.37], [4.45, 6.09, 12.68], [6.72, 7.69, 12.96], [6.64, 6.75, 15.51], [4.45, 7.68, 16.8], [6.68, 5.9, 18.09], [4.45, 6.8, 19.4], [6.68, 7.71, 20.68], [4.45, 5.89, 21.96], [6.68, 6.82, 23.25], [11.14, 4.11, 2.62], [8.91, 3.19, 3.91], [11.14, 5.02, 5.2], [8.91, 4.12, 6.48], [11.14, 3.22, 7.77], [8.91, 5.06, 9.05], [11.18, 4.14, 10.36], [8.9, 3.3, 11.57], [11.08, 4.9, 12.95], [8.91, 3.1, 14.28], [11.16, 4.05, 15.54], [8.91, 4.97, 16.81], [11.13, 3.16, 18.1], [8.91, 4.07, 19.4], [11.14, 4.98, 20.68], [8.91, 3.16, 21.96], [11.14, 4.09, 23.26], [11.14, 6.84, 2.62], [8.91, 5.92, 3.91], [11.14, 7.75, 5.19], [8.91, 6.85, 6.48], [11.14, 5.95, 7.78], [8.91, 7.77, 9.05], [11.17, 6.84, 10.37], [8.91, 5.96, 11.56], [11.09, 7.69, 12.96], [8.9, 5.86, 14.3], [11.17, 6.75, 15.51], [8.91, 7.7, 16.82], [11.14, 5.89, 18.09], [8.91, 6.79, 19.39], [11.14, 7.71, 20.68], [8.91, 5.89, 21.97], [11.14, 6.82, 23.25], [-0.01, 0.57, 11.61]]}, "run_times": ["search for forms and paths on the learned potential PET-MAD, 17 runs (119 to 129 atoms): 3 to 3,267 s each on 8 vCPUs (AMD EPYC, Intel Xeon).", "search for forms and paths on the learned potential PET-MAD, 2 runs (119 to 121 atoms): 657 to 4,624 s each on 16 vCPUs (AMD EPYC).", "force constants on the learned potential PET-MAD, from which DFT's optimiser starts, 12 runs (119 to 120 atoms): 27 to 164 s each on 8 vCPUs (AMD EPYC, Intel Xeon).", "r²SCAN relaxations of forms, paths and saddles in the DFT code, 14 runs (119 to 120 atoms): 13 to 135 s each on one H100.", "r²SCAN single point, with a search for lower electronic states, in the DFT code, 28 runs (119 to 128 atoms): 33 to 55 s each on one H100.", "PBEsol stresses of the perfect crystal, for its lattice, in the DFT code (1 atoms): 5 s on 16 vCPUs (AMD EPYC).", "PBEsol single point, with a search for lower electronic states, in the DFT code, 12 runs (119 to 128 atoms): 20 to 30 s each on one H100.", "RPBE stresses of the perfect crystal, for its lattice, in the DFT code (1 atoms): 4 s on 16 vCPUs (AMD EPYC).", "RPBE single point, with a search for lower electronic states, in the DFT code, 12 runs (119 to 128 atoms): 17 to 29 s each on one H100.", "r²SCAN single point, with a search for lower electronic states, in the DFT code (120 atoms): 39 s on one H200.", "PBEsol single point, with a search for lower electronic states, in the DFT code (120 atoms): 22 s on one H200.", "RPBE single point, with a search for lower electronic states, in the DFT code (120 atoms): 23 s on one H200.", "r²SCAN relaxations of forms, paths and saddles in the DFT code, 8 runs (127 to 128 atoms): 218 to 1,618 s each on 8 vCPUs (AMD EPYC, AMD EPYC 9755, Intel Xeon 6975P-C).", "r²SCAN single point, with a search for lower electronic states, in the DFT code (128 atoms): 265 s on 16 vCPUs (AMD EPYC).", "PBEsol single point, with a search for lower electronic states, in the DFT code (128 atoms): 143 s on 16 vCPUs (AMD EPYC).", "RPBE single point, with a search for lower electronic states, in the DFT code (128 atoms): 108 s on 16 vCPUs (AMD EPYC)."]}